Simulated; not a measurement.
{"formula": "Ni8N", "space_group": "Fm-3m", "property": "orbital make-up of the electronic states", "method": {"name": "r²SCAN, with Löwdin's projections of the states", "program": "our DFT code", "known_error": "In our tests on 61 crystals, our DFT code and VASP agreed within 0.05 eV on a centre and 1 point on a share nine times in ten, but another choice of orbitals often changes a share by 10 to 60% of itself, and typically moves a centre by 0.1 eV, or by 0.3 for an early metal's d and 0.7 for a metal's p."}, "notes": ["Our DFT code projects the states on free atoms' orbitals, made orthogonal by Löwdin's method, and our own script averages over energy, so counts and shares are approximate.", "A shell's centre is the mean energy of the middle 80% of its filled states, over all its element's atoms, and its marks are the means around their 10% and 90% points. Its count includes its share of the bonds, so a formally empty shell has one too.", "What a shell has below the lowest energy that is counted, as in the 2s bands of N, O and F, is left out, so its count can be short.", "Energies are from the Fermi level, and states are counted down to −12 eV. A shell may have gaps between its marks, so its centre is a mean and needn't be a level. Weight in a distant band can pull a mark far out, and the centre too.", "Densities of states are of both spins, and are converged to about 5%, except beside narrow peaks and in dips. Those at the Fermi level are averaged over about 0.1 eV, so beside a steep edge they take in its tail.", "The rest of the states lies in shells that aren't named, such as most elements' outer s, or in no orbital, as between the atoms. Most metals' empty p shells aren't projected on, so their neighbours' counts and shares take in part of that weight.", "The remaining notes are on the crystal's structure and ground state.", "r²SCAN can give a metal moments that are too large, or that the real one lacks, and can choose the wrong order."], "values": {"filled_shells": {"Ni 3d": {"electrons_per_atom": 8.8, "centre_eV": -2.11, "lower_mark_eV": -4.1, "upper_mark_eV": -0.5}, "N 2p": {"electrons_per_atom": 4.2, "centre_eV": -7.56, "lower_mark_eV": -8.5, "upper_mark_eV": -3.4}}, "states_at_the_fermi_level_per_eV_per_atom": 1.18, "mean_states_per_eV_per_atom_in_ranges_from_the_fermi_level": {"−1.5 to 0 eV": 1.96, "−0.3 to 0 eV": 1.3, "0 to 0.3 eV": 1.06, "0 to 1.5 eV": 0.56}, "shares_at_the_fermi_level_percent": {"Ni 3d": 91, "N 2p": 3, "the rest": 6}, "states_at_the_fermi_level_per_eV_per_atom_of_its_element": {"Ni 3d": 1.21, "N 2p": 0.37}}, "structure": {"cell": {"a": 7.147}, "sites": [["Ni", "8c", 0.25, 0.25, 0.25], ["Ni", "24e", 0.2576, 0, 0], ["N", "4a", 0, 0, 0]], "relaxed_in": "r²SCAN", "starting_structure": "a guess, made by putting other elements into another crystal's structure, and relaxing or resizing it with learned potentials"}, "ground_state": {"method": "r²SCAN", "program": "our DFT code", "energy_above_hull_meV_per_atom": 79, "magnetic_order": "ferromagnetic"}, "notes_on_the_results": {"notes": ["Within 1.5 eV of the Fermi level the density of states, per eV and atom and averaged over about 0.1 eV, is highest (2.63) at −0.80 eV. Within 1.5 eV of the Fermi level it is lowest (0.29) at +1.25 eV.", "The remaining notes are on the crystal's structure and ground state.", "The crystal's relaxation began in space group I4/mmm with 9 atoms in the primitive cell, and ended within 0.03 Å of the higher symmetry of space group Fm-3m."]}, "run_times": {"this_property": ["Our DFT code, r²SCAN single point with density of states (9 atoms, 10×10×10 k-mesh, 18×18×18 k-mesh for the density of states, spin-polarised): 29 s on 16 vCPUs (AMD EPYC)."]}}